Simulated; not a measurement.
{"reaction": "Ta(CH3O)4(OH) + H2O → Ta(CH3O)3(OH)2 + CH3OH", "what": "Protolysis in the gas: the OH of H2O takes the place of CH3O on Ta, and that leaves with its H.", "about": "One reaction of two uncharged molecules in the gas. The first is a precursor for atomic layer or chemical vapour deposition, a fragment of one or the product of its earlier exchanges, and the other a co-reactant, etchant, by-product or radical that it may meet. Such reactions run where doses overlap, and are only analogues of those on a surface. The reaction was listed by rule, so the same pair may react faster in another way, and its molecules may never have been made. Each is taken as a monomer, though some, such as BH3 and many of Al's, dimerise. Formulas show which atoms are joined, and no multiple bonds.", "method": {"program": "PySCF 2.15.1, in Gaussian basis sets with density fitting. Elements beyond Kr have scalar-relativistic core potentials, and lighter ones no relativity.", "search": "The learned potential OrbMol-v2 searched each molecule's shapes, conformers and spins. It sought the path from random guesses with the bonds half made, and by drawing the free molecules together, and followed each saddle down on both sides. Isomers of one complex are taken to interconvert freely.", "structures": "The lowest few forms of each molecule and the lowest path's saddles were relaxed in ωB97X-D3(BJ), in def2-TZVP with def2-SVP on C and H. So were that path's intermediates, and the reactants' complex and the deepest one where the potential binds them by over 34 kJ/mol, in one whole spin. That functional also gave the harmonic vibrations (by finite differences), the dipoles, the Mayer bond orders and the Hirshfeld charges, whose free atoms are spherical, spin-restricted Hartree–Fock ones.", "energies": "Single points on those structures in def2-TZVPD, with no counterpoise correction. ωB97M-V is the main method, and each molecule has the spin that is lowest in it. Open shells are unrestricted, and so is a singlet saddle, pair's complex or molecule with a partly filled d shell, where ωB97X-D3(BJ) finds that lower. Those states were tested for stability only in that functional, from which the others start. The d⁰ molecules of Cr, Ru and Os were tested too, unless a doubt says otherwise, but are taken as open shells only where all four functionals prefer that by 8 kJ/mol or more, since exact exchange favours it. Other singlet molecules are restricted and untested. r²SCAN has no exact exchange, and usually puts barriers too low. Spin–orbit coupling is left out, but for the levels of free O, OH and halogen atoms, which are from separate first-order PBE0 runs in our DFT code.", "thermal_terms": "Ideal gases at 1 bar, of rigid rotors with unscaled harmonic vibrations, each in one conformer. The entropy of modes under about 100 cm⁻¹ is damped by Grimme's formula. All the methods share these terms.", "rates": "Transition-state theory from the free reactants over each saddle, with Eckart's tunnelling. That is in series with their meeting, as hard spheres 5 Å across, and with the products' parting, by detailed balance with such a meeting (or for a single product, with its falling apart at kT/h). They're forward rates, in the limit of high pressure, with any complex in a steady state. An error of 10 kJ/mol changes one eightfold at 300 °C. The shared entropies' error can be tenfold too, and isn't in the spread."}, "known_errors": ["Against measurements on small molecules, ωB97M-V missed three of our five marks. Its reaction enthalpies are off by 7 kJ/mol on average (8%) in 27 cases with no transition metal, which passed, and by 20 (24%) in 14 with one, which missed. Its 16 rates of abstraction are off threefold on average, which passed. Its 12 other rates are off twentyfold, and their changes between like cases by 106%, which missed. The worst are its only two of transition metals: Ti(NMe2)4 with NH3 is ten million times too slow, for no known reason, and Fe(CO)4 with H2, which changes spin, 20,000 times too fast. Its 20 activation energies are off by 7 kJ/mol (42%), which missed. In that order CCSD(T), which lacks that Ti case, is off by 6%, 16%, elevenfold, eightfold and 21%. Four more cases have no calculated rate. Nearly all the rates are of silanes and germanes, and none is of Mo, W, Ru, Rh or Ir, nor of an exchange between centres, a silylation, an addition to an oxo or a transfer of O.", "In 47 random cases with a rate, most of them small, a separate search from other random starts gave one over ten times higher in 1 (2%), by 300,000 times, and over ten times lower in 2.", "DFT refines only the potential's lowest saddle for a stage, unless that fails. "], "molecules": {"Ta(CH3O)4(OH)": {"spin": "singlet", "reacting_bonds": ["Ta–O 1.90 Å, order 1.09"], "charges_e": ["Ta +0.87"], "dipole_D": 0.58, "symmetry_number": 1}, "H2O": {"spin": "singlet", "reacting_bonds": ["H–O 0.96 Å, order 1.00"], "dipole_D": 2.05, "symmetry_number": 2}, "Ta(CH3O)3(OH)2": {"spin": "singlet", "reacting_bonds": ["Ta–O 1.94 Å, order 1.09"], "charges_e": ["Ta +0.87"], "dipole_D": 0.86, "symmetry_number": 1}, "CH3OH": {"spin": "singlet", "reacting_bonds": ["H–O 0.96 Å, order 0.98"], "dipole_D": 1.78, "symmetry_number": 1}}, "reaction_enthalpy_at_298_K_kJ_mol": {"ωB97M-V": 9.9, "PW6B95-D3(BJ)": 12.1, "PBE0-D3(BJ)": 10.7, "r²SCAN-D4": 10.4, "range": "2.2 kJ/mol, 20% of their mean size", "signs": "agree"}, "of_which_zero_point_kJ_mol": 4.1, "reaction_entropy_at_298_K_J_mol_K": 21.2, "ωB97M-V_reaction_free_energy_at_1_bar_kJ_mol": {"100 °C": 1.5, "200 °C": -1.2, "300 °C": -4.0, "400 °C": -6.9}, "paths": [{"whole_spin": "singlet", "tries": 224, "path": "The lowest found. A lower one may exist.", "stages": [{"saddle_between": "the reactants' complex and the products' complex, by descents on the potential, whose saddle is like this one", "imaginary_mode_cm-1": "851i", "enthalpy_over_the_free_reactants_at_298_K_kJ_mol": {"ωB97M-V": -18.0, "PW6B95-D3(BJ)": -10.0, "PBE0-D3(BJ)": -16.7, "r²SCAN-D4": -24.6, "range": "14.6 kJ/mol, 84% of their mean size", "signs": "agree"}, "of_which_zero_point_kJ_mol": -0.3, "entropy_at_298_K_J_mol_K": -161.5, "parting": ["Ta–O 2.17 Å, order 0.54", "H–O 1.21 Å, order 0.50"], "forming": ["Ta–O 2.21 Å, order 0.57", "H–O 1.22 Å, order 0.45"], "charge_on_the_first_reactants_atoms_e": 0.0, "structure_Å": "Ta 0.00 0.00 0.00; C -2.86 1.37 -0.32; H -3.30 0.64 0.38; H -3.64 1.66 -1.05; H -2.56 2.27 0.25; O -1.76 0.79 -0.99; C 0.01 2.82 1.46; H 0.10 3.35 0.50; H -0.86 3.22 2.01; H 0.92 3.00 2.05; O -0.15 1.44 1.23; C 2.89 -1.06 -0.21; H 2.55 -1.64 -1.09; H 3.69 -0.37 -0.52; H 3.30 -1.76 0.54; O 1.83 -0.34 0.35; C -0.56 -1.46 -2.75; H -1.50 -0.90 -2.86; H 0.12 -1.21 -3.59; H -0.77 -2.54 -2.79; O 0.05 -1.15 -1.52; O -0.99 -1.21 1.12; H -1.26 -0.96 2.00; O 0.32 1.66 -1.42; H 0.74 1.43 -2.26; H -0.88 1.48 -1.45"}], "lowest_complexes_found": [{"what": "the products' complex", "enthalpy_over_the_free_reactants_at_298_K_kJ_mol": {"ωB97M-V": -47.0, "PW6B95-D3(BJ)": -38.9, "PBE0-D3(BJ)": -38.2, "r²SCAN-D4": -44.7, "range": "8.8 kJ/mol, 21% of their mean size", "signs": "agree"}, "entropy_at_298_K_J_mol_K": -149.3, "parting": ["Ta–O 2.35 Å, order 0.33", "H–O 2.03 Å, order 0.04"], "forming": ["Ta–O 2.01 Å, order 0.92", "H–O 0.97 Å, order 0.91"], "charge_on_the_first_reactants_atoms_e": 0.06}, {"what": "the reactants' complex", "enthalpy_over_the_free_reactants_at_298_K_kJ_mol": {"ωB97M-V": -45.0, "PW6B95-D3(BJ)": -39.2, "PBE0-D3(BJ)": -39.5, "r²SCAN-D4": -46.0, "range": "6.8 kJ/mol, 16% of their mean size", "signs": "agree"}, "entropy_at_298_K_J_mol_K": -140.0, "parting": ["Ta–O 1.92 Å, order 1.07", "H–O 0.97 Å, order 0.96"], "forming": ["Ta–O 2.40 Å, order 0.34", "H–O 2.65 Å, order 0.00"], "charge_on_the_first_reactants_atoms_e": -0.16}]}], "rates": {"°C": [100, 200, 300, 400], "log10_rate_constant_cm3_per_molecule_and_s": {"ωB97M-V": [-12.3, -12.6, -12.8, -12.8], "PW6B95-D3(BJ)": [-13.4, -13.5, -13.5, -13.5], "PBE0-D3(BJ)": [-12.5, -12.8, -12.9, -13.0], "r²SCAN-D4": [-11.4, -11.9, -12.2, -12.3], "range": [2.0, 1.6, 1.3, 1.2]}, "ωB97M-V_log10_chance_per_collision": [-3.0, -3.4, -3.6, -3.7], "ωB97M-V_limited_at_300_°C_by": "a saddle", "ωB97M-V_tunnelling_factor_at_the_highest_saddle": [1.0, 1.0, 1.0, 1.0]}, "doubts": ["Some of these results are doubtful; see the notes after them."], "notes_on_the_results": {"doubts": ["Its highest saddle lies below the free reactants in electronic energy, where transition-state theory overstates the rate. No barrier was sought on the way into the complex before it."]}, "run_times": ["search over shapes, conformers and spins, with the learned potential OrbMol-v2, 4 runs (3 to 23 atoms): 12 to 214 s each on 4 vCPUs (AMD EPYC, Intel Xeon).", "ωB97X-D3(BJ) relaxations and vibrations, and single points in four functionals, in PySCF (23 atoms): 2,370 s on 16 vCPUs (AMD EPYC).", "ωB97X-D3(BJ) relaxations and vibrations, and single points in four functionals, in PySCF, 2 runs (3 to 6 atoms): 18 to 31 s each on 4 vCPUs (AMD EPYC).", "ωB97X-D3(BJ) relaxations and vibrations, and single points in four functionals, in PySCF (20 atoms): 4,513 s on 8 vCPUs (AMD EPYC).", "search for a reaction's path, with the learned potential OrbMol-v2, 2 runs (26 atoms): 593 to 1,069 s each on 16 vCPUs (AMD EPYC, Intel Xeon).", "ωB97X-D3(BJ) saddle search and vibrations, and single points in four functionals, in PySCF (26 atoms): 2,021 s on 16 vCPUs (Intel Xeon).", "ωB97X-D3(BJ) relaxation of a complex, its vibrations, and single points in four functionals, in PySCF, 2 runs (26 atoms): 2,704 to 2,860 s each on 16 vCPUs (AMD EPYC, Intel Xeon)."]}